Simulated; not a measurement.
{"series": "Crystals of C and Nb", "what_changes": "the composition, and with it the structure", "about": "These values are gathered from the members' own records, and the series may have further members that aren't given here. A pair of members is compared in the methods that have both. The methods disagree on it if two put it in opposite orders, each by more than any stated margin, and it's otherwise too close to tell if one is within that margin. Signs are counted likewise. A percentage is null where the mean size is within the margin. Agreement between methods doesn't show that they're right.", "quantities": [{"quantity": "the static energy of formation from the elements, in eV an atom", "methods_and_checks": ["Plane-wave PAW DFT, with no Hubbard U or spin–orbit coupling. rev-vdW-DF2 made the structures, and the other functionals are single points on those. Each energy had a search for lower electronic states, and is extrapolated to no smearing. optB88-vdW is close kin to rev-vdW-DF2, so their agreement shows little, and RPBE has no dispersion, which leaves layered and molecular crystals strained or unbound. C is counted from graphite. This sort of solid hasn't been checked against measurements here."], "members": [{"member": "NbC in Fm-3m (225)", "rev-vdW-DF2": -0.619, "r²SCAN+rVV10": -0.665, "optB88-vdW": -0.602, "RPBE": -0.525}, {"member": "Nb6C5 in C2/m (12)", "rev-vdW-DF2": -0.675, "r²SCAN+rVV10": -0.721, "optB88-vdW": -0.656, "RPBE": -0.605}, {"member": "Nb4C3 in Pm-3m (221)", "rev-vdW-DF2": -0.484, "r²SCAN+rVV10": -0.52, "optB88-vdW": -0.47, "RPBE": -0.418}, {"member": "Nb2C in Pnma (62)", "rev-vdW-DF2": -0.545, "r²SCAN+rVV10": -0.604, "optB88-vdW": -0.527, "RPBE": -0.513}], "agreement": {"margin": 0.01, "all methods": {"on_each_member's_sign": {"agree": 4, "disagree": 0}, "on_each_pair's_order": {"agree": 6, "disagree": 0}}, "r²SCAN+rVV10 against rev-vdW-DF2": {"on_each_member's_sign": {"agree": 4, "disagree": 0}, "on_each_pair's_order": {"agree": 6, "disagree": 0}, "mean_difference": -0.0467, "mean_absolute_difference_as_percent_of_the_mean_size": 8.0, "mean_absolute_difference_in_changes_between_members_as_percent_of_their_mean_size": 10.7}, "optB88-vdW against rev-vdW-DF2": {"on_each_member's_sign": {"agree": 4, "disagree": 0}, "on_each_pair's_order": {"agree": 6, "disagree": 0}, "mean_difference": 0.017, "mean_absolute_difference_as_percent_of_the_mean_size": 2.9, "mean_absolute_difference_in_changes_between_members_as_percent_of_their_mean_size": 2.5}, "RPBE against rev-vdW-DF2": {"on_each_member's_sign": {"agree": 4, "disagree": 0}, "on_each_pair's_order": {"agree": 6, "disagree": 0}, "mean_difference": 0.0655, "mean_absolute_difference_as_percent_of_the_mean_size": 11.3, "mean_absolute_difference_in_changes_between_members_as_percent_of_their_mean_size": 29.4}}}]}